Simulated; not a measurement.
{"material": "P6₃/mmc BaNiO₃(10-10) on P4₂/mnm TiO₂(101)", "family": "junctions of semiconductors and insulators", "design": {"substrate": "TiO2", "film": "BaNiO3", "fit": 1}, "method": "One abrupt interface between two stoichiometric slabs in vacuum, at 0 K, with the film strained to the substrate. Indices are on the axes of each space group's standard setting. Each crystal was relaxed beforehand in r²SCAN+rVV10 in VASP. The learned potential PET-MAD ranked its faces and endings, and with D3 chose the arrangement, and but for magnetic metals and some other magnets set the film's thinning and inner displacements and each slab's far face, which DFT holds as they are. r²SCAN+rVV10 in our DFT code (PAW, 480 eV, dipole correction) relaxed up to 6 Å on each side of the interface, and the same atoms of each slab alone, for up to three pairs of endings. The values are those of the pair with the highest work of separation less the cost of its two cuts, which is the potential's less what the bare slabs gain in DFT. Band edges are those of the unstrained bulk crystals in HSE06, plus any spin–orbit shift from r²SCAN in VASP, lined up by the atoms' potentials in each slab's middle, and followed to the interface along any field there.", "check_against_measurements": {"summary": "The valence offsets were compared with published measurements on 103 pairs, whatever face was measured, and the conduction offsets on 40, many of them derived from measured gaps. They were 0.91 and 0.93 eV off (root mean square). Half of the valence offsets were within 0.38 eV, but 19 missed by over 1 eV, and the worst by 3.9 eV. Sorted afterwards, those with a face that is said to be made neutral by a partly filled plane, or with a warning of a field, did no better than predicting no change, and those with a gap of over 6 eV were about 1.2 eV off. The work and the dipole are unchecked. About a fifth of the library was added after this comparison: most of its magnets, ordered alloys and semimetals, every crystal of over 24 atoms, and those with Pr, Nd or a noble gas.", "properties": {"valence offset": {"bar": "missed, with a mean error in a change of 0.92 eV, against a bar of 0.35 and 1.76 for predicting no change", "least_change_taken_as_resolved": "0.95 eV"}, "conduction offset": {"bar": "missed, with a mean error in a change of 0.70 eV, against a bar of 0.35 and 1.42 for predicting no change", "least_change_taken_as_resolved": "0.95 eV"}}}, "warnings": ["Nothing tests how far the two crystals would react in time, or whether this interface could be grown. Other faces, endings or oxygen contents can give very different values."], "substrate": {"formula": "TiO2", "space_group": "P4_2/mnm", "lattice_lengths_A": [4.587, 4.587, 2.957], "face": "(101)", "cells_in_the_ending": 1, "outer_planes_before_relaxing": "O₂, Ti₂ at 0.8 Å, O₂ at 1.5 Å, O₂ at 2.5 Å", "on_the_relaxed_bare_face": "each element's outermost atom lies at a depth of 0.0 Å for O and 0.8 Å for Ti", "hse06_gap_eV": 3.37, "r2scan_rvv10_gap_without_spin_orbit_coupling_eV": 2.21, "spin_orbit_coupling_included": false, "bare_ionisation_energy_eV": 7.54, "bare_electron_affinity_eV": 4.16}, "film": {"formula": "BaNiO3", "space_group": "P6_3/mmc", "lattice_lengths_A": [5.616, 5.616, 4.764], "face": "(10-10)", "cells_in_the_ending": 1, "outer_planes_before_relaxing": "BaO, O₂ at 0.9 Å, Ni₂ at 1.6 Å, O₂ at 2.3 Å", "on_the_relaxed_bare_face": "each element's outermost atom lies at a depth of 0.0 Å for Ba, 0.0 Å for O and 1.5 Å for Ni", "note": "The lattice lengths are the unstrained crystal's, and the bare levels the strained film's.", "hse06_gap_eV": 3.2, "r2scan_rvv10_gap_without_spin_orbit_coupling_eV": 1.62, "spin_orbit_coupling_included": true, "bare_ionisation_energy_eV": 5.07, "bare_electron_affinity_eV": 1.87}, "fit": "1 cell of BaNiO₃(10-10) on 1 of TiO₂(101), with [0001] along [010], in 25.0 Å² and 98 atoms; the film is strained by −2.8% and −3.7% in the plane and +1.9% along its normal", "values": {"valence_offset_eV": 0.1, "conduction_offset_eV": -0.08, "work_of_separation_J_per_m2": 0.63, "shortest_distance_across_A": 2.35, "interface_dipole_eV": -2.37, "alignment": "between types I and II, as the two conduction edges are nearly level"}, "standard_errors": {}, "definitions": {"valence_offset_eV": "The film's valence edge less the substrate's.", "conduction_offset_eV": "The film's conduction edge less the substrate's.", "work_of_separation_J_per_m2": "The energy to part the interface into two relaxed slabs, with the film still strained.", "shortest_distance_across_A": "The shortest distance between an atom of the substrate and one of the film.", "interface_dipole_eV": "How far joining raises the film's levels against the substrate's, from where a common vacuum level puts them."}, "search": ["the learned potential PET-MAD, with D3's dispersion, relaxed 32 placings, and has a work of separation of 0.72 J/m² for this one", "TiO₂ ends, before relaxing and in one cell of its face, in O₂, Ti₂ at 0.8 Å, O₂ at 1.5 Å, O₂ at 2.5 Å", "BaNiO₃ ends, before relaxing and in one cell of its face, in BaO, O₂ at 0.9 Å, Ni₂ at 1.6 Å, O₂ at 2.3 Å"], "other_endings": [], "bonding": "shortest distance across 2.35 Å (O–Ti, the film's atom first); contacts within 1.17 times their covalent radii and 0.7 Å of both atoms' shortest: O–Ti 4.0 per nm² at 2.35 Å, Ba–O 8.0 per nm² at 2.64–2.84 Å", "structure": {"cell_A": [[4.587, 0.0, 0.0], [0.0, 5.458, 0.0], [0.0, 0.0, 57.6]], "symbols": "O O Ti Ti O O O O Ti Ti O O O O Ti Ti O O O O Ti Ti O O O O Ti Ti O O O O Ti Ti O O O O Ti Ti O O O O Ti Ti O O Ba O O O Ni Ni O O O Ba Ba O O O Ni Ni O O O Ba Ba O O O Ni Ni O O O Ba Ba O O O Ni Ni O O O Ba Ba O O O Ni Ni O O O Ba", "substrate_atoms": 48, "positions_from_the_learned_potential_A": [[1.33, 4.52, 6.86], [0.96, 1.8, 6.86], [0.23, 0.34, 7.66], [2.07, 3.07, 7.66], [3.2, 1.43, 8.3], [3.68, 4.16, 8.3], [1.37, 2.94, 9.34], [0.92, 0.21, 9.33], [4.48, 4.09, 10.01], [2.4, 1.36, 10.01], [3.21, 5.3, 10.8], [3.67, 2.57, 10.8], [1.4, 1.35, 11.77], [0.89, 4.08, 11.77], [0.0, 2.55, 12.54], [2.29, 5.28, 12.54], [3.19, 3.73, 13.3], [3.69, 1.0, 13.3], [1.4, 5.24, 14.27], [0.9, 2.51, 14.27], [0.0, 0.95, 15.03], [2.29, 3.68, 15.03], [3.19, 2.12, 15.78], [3.69, 4.85, 15.78], [1.4, 3.63, 16.76], [0.9, 0.91, 16.76], [0.0, 4.81, 17.51], [2.29, 2.08, 17.51], [3.19, 0.52, 18.27], [3.69, 3.25, 18.27], [1.4, 2.03, 19.24], [0.9, 4.76, 19.24], [0.0, 3.2, 20.0], [2.29, 0.48, 20.0], [3.18, 4.39, 20.79], [3.71, 1.68, 20.79], [1.4, 0.46, 21.75], [0.92, 3.2, 21.75], [0.11, 1.69, 22.52], [2.21, 4.38, 22.5], [3.22, 2.8, 23.25], [3.69, 0.07, 23.15], [1.41, 4.33, 24.28], [0.91, 1.58, 24.25], [4.41, 5.35, 24.78], [2.54, 2.65, 24.94], [3.29, 1.18, 25.65], [3.64, 3.98, 25.7], [4.45, 5.33, 50.74], [4.45, 2.6, 50.71], [2.16, 3.88, 49.98], [2.16, 1.31, 49.98], [3.3, 2.6, 49.28], [1.01, 2.6, 49.28], [4.45, 1.33, 48.54], [4.45, 3.86, 48.53], [2.16, 2.6, 47.79], [2.15, 5.32, 47.55], [4.45, 2.59, 45.93], [4.45, 5.32, 45.73], [2.16, 1.11, 45.02], [2.15, 4.08, 45.02], [3.3, 5.32, 44.28], [1.01, 5.32, 44.28], [4.45, 4.08, 43.54], [4.45, 1.11, 43.54], [2.16, 5.32, 42.82], [2.16, 2.59, 42.62], [4.45, 5.32, 40.98], [4.45, 2.6, 40.78], [2.16, 3.84, 40.06], [2.15, 1.35, 40.06], [3.3, 2.59, 39.32], [1.01, 2.59, 39.32], [4.45, 1.35, 38.58], [4.45, 3.84, 38.58], [2.16, 2.59, 37.86], [2.16, 5.32, 37.67], [4.45, 2.59, 36.02], [4.45, 5.32, 35.82], [2.16, 1.11, 35.1], [2.15, 4.08, 35.11], [3.3, 5.32, 34.37], [1.01, 5.32, 34.37], [4.45, 4.08, 33.63], [4.45, 1.11, 33.62], [2.16, 5.32, 32.91], [2.15, 2.6, 32.67], [4.45, 5.33, 31.06], [4.42, 2.59, 30.85], [2.14, 3.86, 30.12], [2.14, 1.33, 30.11], [3.28, 2.6, 29.36], [0.98, 2.6, 29.37], [4.43, 1.32, 28.67], [4.43, 3.88, 28.69], [2.11, 2.61, 27.93], [2.21, 5.33, 27.83]], "relaxed_positions_A": [[1.33, 4.52, 6.86], [0.96, 1.8, 6.86], [0.23, 0.34, 7.66], [2.07, 3.07, 7.66], [3.2, 1.43, 8.3], [3.68, 4.16, 8.3], [1.37, 2.94, 9.34], [0.92, 0.21, 9.33], [4.48, 4.09, 10.01], [2.4, 1.36, 10.01], [3.21, 5.3, 10.8], [3.67, 2.57, 10.8], [1.4, 1.35, 11.77], [0.89, 4.08, 11.77], [0.0, 2.55, 12.54], [2.29, 5.28, 12.54], [3.19, 3.73, 13.3], [3.69, 1.0, 13.3], [1.4, 5.24, 14.27], [0.9, 2.51, 14.27], [0.0, 0.95, 15.03], [2.29, 3.68, 15.03], [3.19, 2.12, 15.78], [3.69, 4.85, 15.78], [1.4, 3.63, 16.76], [0.9, 0.91, 16.76], [0.0, 4.81, 17.51], [2.29, 2.08, 17.51], [3.19, 0.52, 18.27], [3.69, 3.25, 18.27], [1.4, 2.03, 19.24], [0.9, 4.76, 19.24], [0.0, 3.2, 20.0], [2.29, 0.48, 20.0], [3.19, 4.37, 20.75], [3.72, 1.67, 20.77], [1.44, 0.45, 21.74], [0.93, 3.2, 21.73], [0.09, 1.72, 22.53], [2.27, 4.33, 22.49], [3.23, 2.78, 23.26], [3.75, 0.03, 23.08], [1.48, 4.34, 24.27], [0.94, 1.57, 24.23], [4.49, 5.34, 24.7], [2.52, 2.65, 25.1], [3.36, 1.15, 25.54], [3.72, 3.96, 25.62], [4.35, 5.35, 50.28], [4.35, 2.62, 50.25], [2.06, 3.9, 49.52], [2.06, 1.33, 49.52], [3.2, 2.62, 48.82], [0.92, 2.62, 48.82], [4.35, 1.35, 48.07], [4.35, 3.88, 48.07], [2.06, 2.62, 47.33], [2.06, 5.35, 47.09], [4.35, 2.62, 45.47], [4.35, 5.35, 45.27], [2.06, 1.13, 44.55], [2.06, 4.1, 44.55], [3.2, 5.35, 43.81], [0.91, 5.35, 43.81], [4.35, 4.1, 43.08], [4.35, 1.13, 43.07], [2.06, 5.35, 42.36], [2.06, 2.62, 42.16], [4.35, 5.35, 40.51], [4.35, 2.62, 40.31], [2.06, 3.86, 39.6], [2.06, 1.37, 39.6], [3.2, 2.62, 38.86], [0.91, 2.62, 38.86], [4.35, 1.37, 38.12], [4.35, 3.86, 38.12], [2.06, 2.62, 37.4], [2.06, 5.35, 37.2], [4.35, 2.62, 35.56], [4.35, 5.35, 35.36], [2.06, 1.13, 34.64], [2.06, 4.1, 34.64], [3.2, 5.35, 33.9], [0.91, 5.35, 33.9], [4.35, 4.1, 33.17], [4.35, 1.13, 33.16], [2.06, 5.35, 32.45], [2.05, 2.62, 32.23], [4.34, 5.35, 30.61], [4.32, 2.61, 30.36], [2.04, 3.86, 29.67], [2.04, 1.36, 29.64], [3.18, 2.62, 28.9], [0.88, 2.62, 28.91], [4.33, 1.36, 28.23], [4.33, 3.9, 28.28], [2.0, 2.64, 27.39], [2.04, 5.34, 27.45]], "largest_force_eV_per_A": 0.026}, "notes_on_the_results": {"warnings": ["In the slab of BaNiO₃, the elements' potentials have shifted from the bulk's by amounts that differ by 0.30 eV, and their mean places its edges."]}, "run_times": ["structure search with the learned potential PET-MAD and D3 (98 atoms): 201 s on 16 vCPUs (AMD EPYC).", "r²SCAN+rVV10 potentials and edges of a bulk crystal in our DFT code, 2 runs (6 to 10 atoms): 4 to 5 s each on 16 vCPUs (AMD EPYC).", "HSE06 band edges of a bulk crystal in our DFT code, 2 runs (6 to 10 atoms): 6 to 9 s each on 16 vCPUs (AMD EPYC).", "r²SCAN+rVV10 relaxation of a slab in our DFT code, 3 runs (48 to 98 atoms): 47 to 651 s each on 16 vCPUs (AMD EPYC, Intel Xeon).", "r²SCAN+rVV10 single point of a slab in our DFT code, 3 runs (48 to 98 atoms): 15 to 136 s each on 16 vCPUs (AMD EPYC)."]}